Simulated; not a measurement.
{"material": "P-3m1 La₂O₃(0001) on Fd-3m Si(111)", "family": "junctions of semiconductors and insulators", "design": {"substrate": "Si", "film": "La2O3", "fit": 1}, "method": "One abrupt interface between two stoichiometric slabs in vacuum, at 0 K, with the film strained to the substrate. Indices are on the axes of each space group's standard setting. Each crystal was relaxed beforehand in r²SCAN+rVV10 in VASP. The learned potential PET-MAD ranked its faces and endings, and with D3 chose the arrangement, and but for magnetic metals and some other magnets set the film's thinning and inner displacements and each slab's far face, which DFT holds as they are. r²SCAN+rVV10 in our DFT code (PAW, 480 eV, dipole correction) relaxed up to 6 Å on each side of the interface, and the same atoms of each slab alone, for up to three pairs of endings. The values are those of the pair with the highest work of separation less the cost of its two cuts, which is the potential's. A bare slab of diamond, Si, Ge or SiC is then run again, as a single point, from parallel spins on its atoms that lack a fourth neighbour. If that lowers it by over 0.02 J/m², the joined cell is run from the same start. A cell that spin lowers by over 0.005 J/m², and leaves with a force of over 0.3 eV/Å, is relaxed again with it, and each cell's lowest state counts. That is done for the first pair of endings, and for any other that trails it by less than the first's bare slabs gain plus 0.15 J/m², and their ranking then counts each joined cell's gain too. Band edges are those of the unstrained bulk crystals in HSE06, plus any spin–orbit shift, lined up by the atoms' potentials in each slab's middle, and followed to the interface along any field there. The spin–orbit shifts of La₂O₃ are from r²SCAN in VASP.", "check_against_measurements": {"summary": "The valence offsets were compared with published measurements on 103 pairs, whatever face was measured, and the conduction offsets on 40, many of them derived from measured gaps. They were 0.91 and 0.93 eV off (root mean square). Half of the valence offsets were within 0.38 eV, but 19 missed by over 1 eV, and the worst by 3.9 eV. Sorted afterwards, those with a face that is said to be made neutral by a partly filled plane, or with a warning of a field, did no better than predicting no change, and those with a gap of over 6 eV were about 1.2 eV off. The work and the dipole are unchecked. About a fifth of the library was added after this comparison: most of its magnets, ordered alloys and semimetals, every crystal of over 24 atoms, and those with Pr, Nd or a noble gas.", "properties": {"valence offset": {"bar": "missed, with a mean error in a change of 0.92 eV, against a bar of 0.35 and 1.76 for predicting no change", "least_change_taken_as_resolved": "0.95 eV"}, "conduction offset": {"bar": "missed, with a mean error in a change of 0.70 eV, against a bar of 0.35 and 1.42 for predicting no change", "least_change_taken_as_resolved": "0.95 eV"}}}, "known_limit": "Our DFT code often warns that a k-mesh, which is shifted off Γ, lacks the crystal's symmetry. For 107 bulk crystals with that warning, the HSE06 gaps were within 0.1 eV of VASP's. Its effect on the slabs is untested.", "warnings": ["Nothing tests how far the two crystals would react in time, or whether this interface could be grown. Other faces, endings or oxygen contents can give very different values."], "caution": "Some of these results are doubtful; see the notes after them.", "substrate": {"formula": "Si", "space_group": "Fd-3m", "lattice_lengths_A": [5.431, 5.431, 5.431], "face": "(111)", "cells_in_the_ending": 1, "outer_planes_before_relaxing": "Si, Si at 0.8 Å", "hse06_gap_eV": 1.12, "r2scan_rvv10_gap_without_spin_orbit_coupling_eV": 0.72, "spin_orbit_coupling_included": false, "bare_ionisation_energy_eV": 5.18, "bare_electron_affinity_eV": 4.07}, "film": {"formula": "La2O3", "space_group": "P-3m1", "lattice_lengths_A": [3.924, 3.924, 6.077], "face": "(0001)", "cells_in_the_ending": 1, "outer_planes_before_relaxing": "O, La at 0.7 Å, O at 2.1 Å", "on_the_relaxed_bare_face": "each element's outermost atom lies at a depth of 0.0 Å for O and 0.7 Å for La", "note": "The lattice lengths are the unstrained crystal's, and the bare levels the strained film's.", "hse06_gap_eV": 5.27, "r2scan_rvv10_gap_without_spin_orbit_coupling_eV": 4.18, "spin_orbit_coupling_included": true, "bare_ionisation_energy_eV": 6.61, "bare_electron_affinity_eV": 1.34}, "fit": "1 cell of La₂O₃(0001) on 1 of Si(111), with [1-210] along [10-1], in 12.8 Å² and 32 atoms; the film is strained by −2.1% and −2.1% in the plane and +2.8% along its normal", "values": {"valence_offset_eV": -3.37, "conduction_offset_eV": 0.78, "work_of_separation_J_per_m2": 1.08, "shortest_distance_across_A": 1.69, "interface_dipole_eV": -1.95, "alignment": "straddling (type I), with the lower conduction edge in Si and the higher valence edge in Si"}, "standard_errors": {}, "definitions": {"valence_offset_eV": "The film's valence edge less the substrate's.", "conduction_offset_eV": "The film's conduction edge less the substrate's.", "work_of_separation_J_per_m2": "The energy to part the interface into two relaxed slabs, with the film still strained.", "shortest_distance_across_A": "The shortest distance between an atom of the substrate and one of the film.", "interface_dipole_eV": "How far joining raises the film's levels against the substrate's, from where a common vacuum level puts them."}, "search": ["the learned potential PET-MAD, with D3's dispersion, relaxed 32 placings, and has a work of separation of 1.66 J/m² for this one", "Si ends, before relaxing and in one cell of its face, in Si, Si at 0.8 Å", "La₂O₃ ends, before relaxing and in one cell of its face, in O, La at 0.7 Å, O at 2.1 Å", "the far face of Si, away from the interface, is capped with hydrogen, which the count of atoms includes"], "other_endings": [], "bonding": "shortest distance across 1.69 Å (O–Si, the film's atom first); contacts within 1.17 times their covalent radii and 0.7 Å of both atoms' shortest: O–Si 7.8 per nm² at 1.69 Å, La–Si 7.8 per nm² at 3.50 Å", "structure": {"cell_A": [[3.84, 0.0, 0.0], [-1.92, 3.326, 0.0], [0.0, 0.0, 57.6]], "symbols": "Si Si Si Si Si Si Si Si Si Si Si Si Si Si Si Si H O La O La O O La O La O O La O La O", "substrate_atoms": 17, "positions_from_the_learned_potential_A": [[0.01, 0.0, 8.78], [1.93, 1.11, 9.54], [1.93, 1.11, 11.89], [0.01, 2.22, 12.67], [-0.0, 2.22, 15.02], [0.0, 0.0, 15.8], [0.0, 0.0, 18.15], [1.92, 1.11, 18.94], [1.92, 1.11, 21.29], [0.0, 2.22, 22.07], [0.0, 2.22, 24.42], [0.0, 0.0, 25.21], [1.91, 3.33, 27.55], [1.91, 1.11, 28.32], [1.91, 1.1, 30.67], [-0.01, 2.21, 31.42], [0.01, 0.01, 7.29], [1.92, 1.11, 50.31], [0.0, 2.22, 49.63], [-0.0, 0.01, 48.06], [1.92, 1.11, 46.53], [0.0, 2.22, 45.82], [1.92, 1.11, 44.05], [0.0, 2.22, 43.36], [0.0, 0.0, 41.82], [1.92, 1.11, 40.28], [0.0, 2.22, 39.58], [1.92, 1.11, 37.74], [0.0, 2.22, 37.16], [1.92, 3.32, 35.38], [1.92, 1.11, 34.08], [-0.0, 2.22, 33.15]], "relaxed_positions_A": [[0.01, 0.0, 8.78], [1.93, 1.11, 9.54], [1.93, 1.11, 11.89], [0.01, 2.22, 12.67], [0.0, 2.22, 15.02], [0.0, 0.0, 15.8], [0.0, 0.0, 18.15], [1.92, 1.11, 18.94], [1.92, 1.11, 21.29], [0.0, 2.22, 22.07], [0.0, 2.22, 24.42], [0.0, 0.0, 25.21], [1.92, 3.33, 27.56], [1.91, 1.11, 28.31], [1.91, 1.12, 30.67], [-0.02, 2.23, 31.38], [0.01, 0.01, 7.29], [1.91, 1.11, 50.37], [-0.01, 2.22, 49.69], [-0.01, 0.01, 48.12], [1.91, 1.11, 46.59], [-0.01, 2.22, 45.88], [1.91, 1.11, 44.11], [-0.01, 2.22, 43.42], [-0.01, 0.01, 41.88], [1.91, 1.11, 40.34], [-0.01, 2.22, 39.64], [1.91, 1.11, 37.86], [-0.01, 2.22, 37.16], [1.91, 3.33, 35.51], [1.9, 1.12, 34.17], [-0.03, 2.23, 33.07]], "largest_force_eV_per_A": 0.077}, "spins_of_the_dangling_bonds": ["from a start with parallel spins, and in our DFT code's spheres, the one atom with a dangling bond on Si's joining face keeps 0.24 µB when it's bare, and next to none in the joined cell", "spin on the dangling bonds of its joining face lowers Si's bare slab by 0.20 J/m², once it's relaxed again", "starting the dangling bonds with spin lowers the joined cell by next to nothing"], "notes_on_the_results": {"warnings": ["Alone, the slab of Si isn't fully reconstructed, and only its spins keep states out of the depths of its gap. Its bare levels, the dipole and the work may therefore be far from a real surface's, and so may the line-up where the crystals hardly bond.", "The joined cell has next to no gap in r²SCAN, so the offsets depend on how the states there are filled.", "The dangling bonds' spins were started only in the collinear ways that the method names, on structures that were found without them. r²SCAN often favours magnetism too much, and the real face may have none."]}, "run_times": ["structure search with the learned potential PET-MAD and D3 (32 atoms): 75 s on 16 vCPUs (AMD EPYC).", "r²SCAN+rVV10 potentials and edges of a bulk crystal in our DFT code, 2 runs (2 to 5 atoms): 5 to 6 s each on 16 vCPUs (AMD EPYC, Intel Xeon).", "HSE06 band edges of a bulk crystal in our DFT code, 2 runs (2 to 5 atoms): 6 to 7 s each on 16 vCPUs (AMD EPYC, Intel Xeon).", "r²SCAN+rVV10 relaxation of a slab in our DFT code, 3 runs (15 to 32 atoms): 16 to 115 s each on 16 vCPUs (AMD EPYC).", "r²SCAN+rVV10 single point of a slab in our DFT code, 3 runs (15 to 32 atoms): 6 to 21 s each on 16 vCPUs (AMD EPYC).", "r²SCAN+rVV10 single point of a slab, from further starts of its spins, in our DFT code, 3 runs (17 to 32 atoms): 16 to 121 s each on 16 vCPUs (Intel Xeon).", "r²SCAN+rVV10 relaxation of a slab, from further starts of its spins, in our DFT code (17 atoms): 51 s on 16 vCPUs (Intel Xeon).", "HSE06 band edges of Si, at listed points and over the zone, in our DFT code (2 atoms): 7 s on 16 vCPUs (AMD EPYC).", "HSE06 band edges of La₂O₃, at listed points and over the zone, in our DFT code (5 atoms): 16 s on 16 vCPUs (Intel Xeon)."]}